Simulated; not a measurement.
{"series": "Core-level shifts of the host's atoms around a guest on a site of Mo next to an interstitial H in bulk 2H-MoS₂", "what_changes": "the guest and the charge, and with them at times the shape or the kind of site", "about": "These values are gathered from the members' own records, and the series may have further members that aren't given here. A pair of members is compared in the methods that have both. The methods disagree on it if two put it in opposite orders, each by more than any stated margin, and it's otherwise too close to tell if one is within that margin. Signs are counted likewise. A percentage is null where the mean size is within the margin. Agreement between methods doesn't show that they're right.", "quantities": [{"quantity": "the S 2p shift of any S that is bonded to H, or else of the defect's own S, or else of the one whose bonds it changes most, or if our count of bonds finds none, of the one within 5.5 Å that has the largest initial-state shift, against its own site in the perfect crystal (or, if it's on none, the mean of the sites), in eV", "methods_and_checks": ["Each is a ΔSCF shift in VASP, with a whole core hole, on r²SCAN's structure in a cell of 120 sites, and is positive for a higher binding energy. A small v is a vacancy. This method missed its lab check: r²SCAN's shifts of hosts' atoms were a mean 56% off those measured for the same bonds at surfaces, at interfaces and in films, mostly too large at charged defects and too small at neutral ones, and its shifts of guests were 89% off. That of Si–H in silicon had the wrong sign, and no metal's line was checked. In our tests on a few gas molecules, the frozen core of this PAW file for S made S 2p shifts about 6% larger than all-electron ΔSCF's in PySCF."], "members": [{"member": "Nb_Mo–H_i(0)", "note": "The S is on or near a site of its own, 1.4 Å from the nearest part of the defect, and has 1 H at 1.36 Å, 2 Mo at 2.38 Å and 1 Nb at 2.42 Å.", "r²SCAN": 1.54, "HSE06": 1.57, "PBEsol": 1.4}, {"member": "Re_Mo–H_i(0)", "note": "The S is on or near a site of its own, 1.4 Å from the nearest part of the defect, and has 1 H at 1.39 Å, 2 Mo at 2.45 Å and 1 Re at 2.87 Å.", "r²SCAN": 0.37, "HSE06": 0.38, "PBEsol": 0.31}, {"member": "Ta_Mo–H_i(0)", "note": "The S is on or near a site of its own, 2.4 Å from the nearest part of the defect, and has 2 Mo at 2.42 Å and 1 Ta at 2.43 Å.", "r²SCAN": -0.21, "HSE06": -0.22, "PBEsol": -0.2}, {"member": "Ti_Mo–H_i(-1)", "note": "The S is on or near a site of its own, 1.4 Å from the nearest part of the defect, and has 1 H at 1.36 Å, 2 Mo at 2.38 Å and 1 Ti at 2.39 Å. Another S shifts the other way, by -0.94 eV in r²SCAN.", "r²SCAN": 0.96, "HSE06": 0.97, "PBEsol": 0.85}], "agreement": {"margin": 0.1, "all methods": {"on_each_member's_sign": {"agree": 4, "disagree": 0}, "on_each_pair's_order": {"agree": 6, "disagree": 0}}, "HSE06 against r²SCAN": {"on_each_member's_sign": {"agree": 4, "disagree": 0}, "on_each_pair's_order": {"agree": 6, "disagree": 0}, "mean_difference": 0.01, "mean_absolute_difference_as_percent_of_the_mean_size": 1.9, "mean_absolute_difference_in_changes_between_members_as_percent_of_their_mean_size": 2.1}, "PBEsol against r²SCAN": {"on_each_member's_sign": {"agree": 4, "disagree": 0}, "on_each_pair's_order": {"agree": 6, "disagree": 0}, "mean_difference": -0.075, "mean_absolute_difference_as_percent_of_the_mean_size": 10.4, "mean_absolute_difference_in_changes_between_members_as_percent_of_their_mean_size": 8.6}}}]}